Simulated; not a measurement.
{"material": "Pm-3n Mo₃Ga(110) on R-3c RhF₃(10-14)", "family": "metals on semiconductors and insulators", "design": {"substrate": "RhF3", "film": "Mo3Ga", "fit": 1}, "method": "One abrupt interface between two stoichiometric slabs in vacuum, at 0 K, with the film strained to the substrate. Indices are on the axes of each space group's standard setting. Each crystal was relaxed beforehand in r²SCAN+rVV10 in VASP. The learned potential PET-MAD ranked its faces and endings, and with D3 chose the arrangement, and but for magnetic metals and some other magnets set the film's thinning and inner displacements and each slab's far face, which DFT holds as they are. r²SCAN+rVV10 in our DFT code (PAW, 480 eV, dipole correction) relaxed up to 6 Å on each side of the interface, and the same atoms of each slab alone, for up to three pairs of endings. The values are those of the pair with the highest work of separation less the cost of its two cuts, which is the potential's less what the bare slabs gain in DFT. Band edges are those of the unstrained bulk crystals in HSE06, plus any spin–orbit shift from r²SCAN in VASP, lined up by the atoms' potentials in each slab's middle, and followed to the interface along any field there.", "check_against_measurements": {"summary": "The barriers were compared with published measurements on 249 pairs, whatever face was measured and with a pair's two barriers related by its measured gap, and were 0.45 eV off for electrons and 0.53 for holes (root mean square), with the largest misses on wide gaps. Their differences between two substrates under one metal beat predicting none, though for electrons only narrowly without the gaps of over 5 eV, but those between two metals on one substrate didn't: they were 0.44 eV off against 0.38, though 70% of those measured at 0.2 eV or more had the right sign. The works were compared with those of 62 pairs, mostly from liquid drops on ceramics or glass and then raised by 28% (the median by which the solid metals' calculated surface energies exceed their liquids' measured surface tensions), and were 0.76 J/m² too high on average, most of all on nitrides, SiC and diamond, and their differences were worse than predicting none (1.04 against 0.54 J/m²). The dipole is unchecked. Where two metals' barriers were calculated to differ by 0.65 eV or more, the measured difference was typically a third of that, so a ranking of metals is the calculation's, and may not hold in real contacts. The 25 electron barriers that were calculated at 0.6 eV or less, with 1.5 eV or more for holes, were 0.5 eV too low on average. About a fifth of the library was added after this comparison: most of its magnets, ordered alloys and semimetals, every crystal of over 24 atoms, and those with Pr, Nd or a noble gas. Eleven electron barriers with those metals, seven of them Cr's, were then 0.77 eV off, or 0.43 without Cr on BN, which was 2.2 eV too low. Three more were stopped unfinished.", "properties": {"electron barrier": {"bar": "missed, with an error in a change of substrate of 0.63 eV, against a bar of 0.40 and 1.31 for predicting no change", "least_change_taken_as_resolved": "0.65 eV"}, "hole barrier": {"bar": "missed, with an error in a change of substrate of 0.80 eV, against a bar of 0.40 and 1.71 for predicting no change", "least_change_taken_as_resolved": "0.8 eV"}}, "failed": {"a barrier's change between two metals on one substrate": "an error of 0.44 eV, against a bar of 0.40 and 0.38 for predicting no change", "work of separation": "an error in a change of 1.04 J/m², against a bar of 0.45 and 0.54 for predicting no change"}}, "known_limit": "Against measurements of liquid metals on crystals with a gap, this method's works of separation did worse than predicting no change. They are those of ideal, clean faces, and can be many times the measured ones, above all on diamond, SiC and nitrides. Our DFT code often warns that a k-mesh, which is shifted off Γ, lacks the crystal's symmetry. For 107 bulk crystals with that warning, the HSE06 gaps were within 0.1 eV of VASP's. Its effect on the slabs is untested.", "warnings": ["Nothing tests how far the two crystals would react in time, or whether this interface could be grown. Other faces, endings or oxygen contents can give very different values."], "caution": "Some of these results are doubtful; see the notes after them.", "substrate": {"formula": "RhF3", "space_group": "R-3c", "lattice_lengths_A": [4.837, 4.837, 13.542], "face": "(10-14)", "cells_in_the_ending": 1, "outer_planes_before_relaxing": "F₂, Rh₂F₂ at 1.8 Å, F₂ at 2.6 Å", "on_the_relaxed_bare_face": "each element's outermost atom lies at a depth of 0.0 Å for F and 1.7 Å for Rh", "hse06_gap_eV": 3.2, "r2scan_rvv10_gap_without_spin_orbit_coupling_eV": 1.43, "spin_orbit_coupling_included": true, "bare_ionisation_energy_eV": 9.5, "bare_electron_affinity_eV": 6.3}, "film": {"formula": "Mo3Ga", "space_group": "Pm-3n", "lattice_lengths_A": [4.935, 4.935, 4.935], "face": "(110)", "cells_in_the_ending": 1, "outer_planes_before_relaxing": "Mo₂, Mo₂ at 0.9 Å, Mo₂ at 1.7 Å, Ga₂ at 2.6 Å", "on_the_relaxed_bare_face": "each element's outermost atom lies at a depth of 0.0 Å for Mo and 2.6 Å for Ga", "note": "The lattice lengths are the unstrained crystal's, and the bare levels the strained film's.", "bare_work_function_eV": 4.08}, "fit": "1 cell of Mo₃Ga(110) on 1 of RhF₃(10-14), with [001] along [1-210], in 34.7 Å² and 104 atoms; the film is strained by +2.9% and −2.0% in the plane and −0.7% along its normal", "values": {"electron_barrier_eV": 1.44, "hole_barrier_eV": 1.76, "work_of_separation_J_per_m2": 3.9, "shortest_distance_across_A": 2.04, "interface_dipole_eV": -3.66}, "standard_errors": {"work_of_separation_J_per_m2": 0.31, "electron_barrier_eV": 0.07, "hole_barrier_eV": 0.07, "interface_dipole_eV": 0.24, "shortest_distance_across_A": 0.01}, "definitions": {"electron_barrier_eV": "The substrate's conduction edge less the Fermi level.", "hole_barrier_eV": "The Fermi level less the substrate's valence edge.", "work_of_separation_J_per_m2": "The energy to part the interface into two relaxed slabs, with the film still strained.", "shortest_distance_across_A": "The shortest distance between an atom of the substrate and one of the film.", "interface_dipole_eV": "How far joining raises the film's levels against the substrate's, from where a common vacuum level puts them.", "standard_errors": "Rough allowances for tied endings, a field in a slab, charge in r²SCAN's bands or a semimetal's gap on the k-mesh. They aren't statistical, and leave out the method's own error."}, "search": ["the learned potential PET-MAD, with D3's dispersion, relaxed 96 placings of 9 pairs of endings, and has a work of separation of 3.57 J/m² for this one", "RhF₃ ends, before relaxing and in one cell of its face, in F₂, Rh₂F₂ at 1.8 Å, F₂ at 2.6 Å", "Mo₃Ga ends, before relaxing and in one cell of its face, in Mo₂, Mo₂ at 0.9 Å, Mo₂ at 1.7 Å, Ga₂ at 2.6 Å"], "other_endings": ["in the same DFT with RhF₃ ending in F₂, Rh₂F₂ at 0.9 Å, F₂ at 1.7 Å, F₂ at 2.6 Å, which ranks 0.24 J/m² behind: electron barrier 1.35 eV, hole barrier 1.85 eV, dipole −2.95 eV and work of separation 3.53 J/m², with a bare ionisation energy of 8.87 eV for RhF₃ and Mo–F nearest across (its joined cell's furthest atom, of F, moved 0.30 Å)", "in the same DFT with Mo₃Ga ending in Ga, Mo₂ at 0.9 Å, Mo₂ at 1.7 Å, Mo₂ at 2.6 Å (the cut goes through a plane of Ga₂, and leaves it partly filled, with Ga), which ranks 0.60 J/m² behind: electron barrier 1.58 eV, hole barrier 1.63 eV, dipole −3.19 eV and work of separation 3.29 J/m², with a bare work function of 4.68 eV for Mo₃Ga and Mo–F nearest across (its joined cell's furthest atom, of F, moved 2.62 Å; less sure, for states deep in a bare slab's gap, a rearranged joined cell and a rearranged bare slab)", "another pair of endings ties with the first, in this ranking or in the potential's alone, so its values could have come first"], "bonding": "shortest distance across 2.04 Å (Mo–F, the film's atom first); contacts within 1.17 times their covalent radii and 0.7 Å of both atoms' shortest: Mo–F 25.9 per nm² at 2.04–2.30 Å, Mo–Rh 17.3 per nm² at 2.25–2.90 Å", "structure": {"cell_A": [[4.837, 0.0, 0.0], [0.0, 7.181, 0.0], [0.0, 0.0, 51.2]], "symbols": "F F Rh Rh F F F F F F Rh Rh F F F F F F Rh Rh F F F F F F Rh Rh F F F F F F Rh Rh F F F F F F Rh Rh F F F F F F Rh Rh F F F F F F Rh Rh F F F F F F Rh Rh F F F F Ga Ga Mo Mo Mo Mo Mo Mo Ga Ga Mo Mo Mo Mo Mo Mo Ga Ga Mo Mo Mo Mo Mo Mo Ga Ga Mo Mo Mo Mo Mo Mo", "substrate_atoms": 72, "positions_from_the_learned_potential_A": [[0.79, 2.16, 6.82], [4.01, 5.75, 6.83], [0.01, 2.56, 8.46], [4.82, 6.15, 8.46], [0.84, 4.37, 8.42], [3.98, 0.78, 8.42], [3.19, 5.54, 9.36], [1.64, 1.96, 9.36], [3.99, 3.08, 10.24], [0.85, 6.67, 10.24], [2.43, 5.94, 11.16], [2.41, 2.35, 11.16], [3.25, 0.56, 11.15], [1.58, 4.15, 11.14], [0.79, 1.61, 12.02], [4.05, 5.2, 12.02], [1.63, 6.32, 12.93], [3.21, 2.73, 12.93], [0.0, 2.0, 13.79], [0.0, 5.59, 13.79], [0.84, 3.79, 13.79], [4.0, 0.2, 13.79], [3.21, 4.86, 14.65], [1.63, 1.27, 14.65], [4.05, 2.39, 15.56], [0.79, 5.98, 15.56], [2.42, 5.25, 16.42], [2.42, 1.66, 16.42], [3.25, 7.05, 16.42], [1.58, 3.46, 16.42], [0.79, 0.93, 17.28], [4.05, 4.52, 17.28], [1.63, 5.65, 18.19], [3.21, 2.06, 18.19], [0.0, 1.33, 19.05], [0.0, 4.92, 19.05], [0.84, 3.13, 19.05], [4.0, 6.72, 19.05], [3.21, 4.19, 19.92], [1.63, 0.6, 19.92], [4.05, 1.73, 20.83], [0.79, 5.32, 20.83], [2.42, 4.59, 21.69], [2.42, 1.0, 21.69], [3.25, 6.38, 21.69], [1.58, 2.79, 21.69], [0.79, 0.27, 22.55], [4.05, 3.86, 22.55], [1.63, 4.99, 23.46], [3.21, 1.39, 23.46], [0.0, 0.67, 24.32], [0.0, 4.26, 24.32], [0.84, 2.46, 24.32], [4.0, 6.05, 24.32], [3.21, 3.53, 25.18], [1.63, 7.12, 25.18], [4.05, 1.04, 26.08], [0.79, 4.64, 26.09], [2.43, 3.93, 26.95], [2.42, 0.33, 26.98], [3.25, 5.72, 27.02], [1.6, 2.13, 26.97], [0.9, 6.84, 28.02], [4.03, 3.28, 27.83], [1.7, 4.2, 28.74], [3.29, 0.8, 28.66], [4.81, 0.11, 29.93], [4.64, 3.65, 29.78], [0.91, 1.92, 29.69], [3.82, 5.5, 29.84], [2.47, 0.31, 30.94], [1.43, 5.35, 30.84], [0.09, 5.06, 44.38], [2.51, 1.4, 44.38], [2.5, 5.86, 43.57], [0.09, 0.6, 43.57], [1.29, 3.23, 42.7], [3.71, 3.23, 42.7], [2.5, 0.47, 41.88], [0.09, 5.99, 41.87], [0.09, 1.44, 41.0], [2.5, 5.02, 41.0], [2.5, 2.35, 40.15], [0.09, 4.11, 40.15], [1.29, 6.82, 39.29], [3.71, 6.82, 39.29], [2.5, 4.12, 38.42], [0.08, 2.34, 38.42], [0.08, 5.02, 37.56], [2.5, 1.43, 37.56], [2.5, 5.94, 36.69], [0.08, 0.52, 36.71], [1.3, 3.24, 35.84], [3.7, 3.24, 35.82], [2.52, 0.51, 34.97], [0.09, 5.91, 34.98], [0.11, 1.44, 34.2], [2.51, 5.01, 34.09], [2.51, 2.38, 33.15], [0.06, 4.08, 33.21], [1.19, 6.68, 32.38], [3.74, 6.92, 32.51], [2.93, 4.11, 31.45], [0.22, 2.07, 31.67]], "relaxed_positions_A": [[0.79, 2.16, 6.82], [4.01, 5.75, 6.83], [0.01, 2.56, 8.46], [4.82, 6.15, 8.46], [0.84, 4.37, 8.42], [3.98, 0.78, 8.42], [3.19, 5.54, 9.36], [1.64, 1.96, 9.36], [3.99, 3.08, 10.24], [0.85, 6.67, 10.24], [2.43, 5.94, 11.16], [2.41, 2.35, 11.16], [3.25, 0.56, 11.15], [1.58, 4.15, 11.14], [0.79, 1.61, 12.02], [4.05, 5.2, 12.02], [1.63, 6.32, 12.93], [3.21, 2.73, 12.93], [0.0, 2.0, 13.79], [0.0, 5.59, 13.79], [0.84, 3.79, 13.79], [4.0, 0.2, 13.79], [3.21, 4.86, 14.65], [1.63, 1.27, 14.65], [4.05, 2.39, 15.56], [0.79, 5.98, 15.56], [2.42, 5.25, 16.42], [2.42, 1.66, 16.42], [3.25, 7.05, 16.42], [1.58, 3.46, 16.42], [0.79, 0.93, 17.28], [4.05, 4.52, 17.28], [1.63, 5.65, 18.19], [3.21, 2.06, 18.19], [0.0, 1.33, 19.05], [0.0, 4.92, 19.05], [0.84, 3.13, 19.05], [4.0, 6.72, 19.05], [3.21, 4.19, 19.92], [1.63, 0.6, 19.92], [4.05, 1.73, 20.83], [0.79, 5.32, 20.83], [2.42, 4.59, 21.69], [2.42, 1.0, 21.69], [3.25, 6.38, 21.69], [1.58, 2.79, 21.69], [0.79, 0.27, 22.55], [4.05, 3.86, 22.55], [1.63, 4.99, 23.46], [3.21, 1.39, 23.46], [0.0, 0.67, 24.32], [0.0, 4.26, 24.32], [0.84, 2.46, 24.32], [4.0, 6.05, 24.32], [3.21, 3.53, 25.18], [1.63, 7.12, 25.18], [4.05, 1.1, 26.08], [0.82, 4.58, 26.09], [2.47, 3.9, 26.99], [2.41, 0.34, 26.91], [3.27, 5.72, 26.94], [1.61, 2.13, 26.89], [0.81, 6.68, 27.65], [4.06, 3.37, 28.01], [1.75, 3.99, 28.95], [3.14, 0.91, 28.67], [4.62, -0.02, 29.51], [4.62, 3.78, 30.05], [0.89, 1.57, 29.26], [3.47, 5.59, 29.49], [2.32, 0.97, 31.13], [1.33, 6.11, 30.22], [0.04, 5.01, 44.07], [2.46, 1.34, 44.07], [2.46, 5.81, 43.27], [0.04, 0.54, 43.26], [1.25, 3.17, 42.4], [3.66, 3.18, 42.4], [2.45, 0.41, 41.57], [0.04, 5.94, 41.57], [0.04, 1.38, 40.7], [2.45, 4.97, 40.7], [2.45, 2.29, 39.85], [0.04, 4.06, 39.85], [1.24, 6.77, 38.98], [3.66, 6.77, 38.99], [2.45, 4.07, 38.12], [0.03, 2.28, 38.11], [0.03, 4.97, 37.25], [2.45, 1.38, 37.25], [2.44, 5.89, 36.38], [0.04, 0.46, 36.4], [1.25, 3.17, 35.52], [3.66, 3.17, 35.51], [2.48, 0.48, 34.64], [0.04, 5.86, 34.66], [0.06, 1.42, 33.82], [2.45, 4.9, 33.81], [2.51, 2.4, 32.78], [-0.0, 4.04, 32.82], [1.21, 6.63, 32.29], [3.72, 6.68, 32.22], [2.35, 4.38, 31.01], [0.4, 1.94, 31.2]], "largest_force_eV_per_A": 0.073}, "notes_on_the_results": {"warnings": ["Alone, the slab of RhF₃ has states deep in its gap, as a face that isn't fully reconstructed does. Its bare levels, the dipole and the work may therefore be far from a real surface's, and so may the line-up where the crystals hardly bond.", "The joined cell has rearranged, moving an atom of F in RhF₃ by 2.5 Å, and another search could end elsewhere.", "The crystals have begun to react or mix, and the values include that. These atoms have lost at least half of their shortest bonds to their own crystal, and are bonded to the other: 2 F of RhF₃ (from Rh to Mo).", "Alone, the slab of RhF₃ has rearranged, moving an atom of F by 2.7 Å. Its bare levels are that slab's, and the work is measured against it."]}, "run_times": ["structure search with the learned potential PET-MAD and D3 (104 atoms): 630 s on 16 vCPUs (AMD EPYC).", "r²SCAN+rVV10 potentials and edges of a bulk crystal in our DFT code (8 atoms): 4 s on 16 vCPUs (AMD EPYC).", "HSE06 band edges of a bulk crystal in our DFT code (8 atoms): 6 s on 16 vCPUs (AMD EPYC).", "r²SCAN+rVV10 relaxation of a slab in our DFT code, 8 runs (32 to 104 atoms): 65 to 1,556 s each on 16 vCPUs (AMD EPYC, Intel Xeon).", "r²SCAN+rVV10 single point of a slab in our DFT code, 3 runs (104 atoms): 160 to 345 s each on 60 vCPUs (AMD EPYC, Intel Xeon).", "r²SCAN+rVV10 single point of a slab in our DFT code, 4 runs (32 to 72 atoms): 33 to 215 s each on 16 vCPUs (AMD EPYC, Intel Xeon)."]}